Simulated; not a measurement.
{"material": "Pm-3m YMg(100) on P4/nmm BiOI(001)", "family": "metals on semiconductors and insulators", "design": {"substrate": "BiOI", "film": "YMg", "fit": 1}, "method": "One abrupt interface between two stoichiometric slabs in vacuum, at 0 K, with the film strained to the substrate. Indices are on the axes of each space group's standard setting. Each crystal was relaxed beforehand in r²SCAN+rVV10 in VASP. The learned potential PET-MAD ranked its faces and endings, and with D3 chose the arrangement, and but for magnetic metals and some other magnets set the film's thinning and inner displacements and each slab's far face, which DFT holds as they are. r²SCAN+rVV10 in our DFT code (PAW, 480 eV, dipole correction) relaxed up to 6 Å on each side of the interface, and the same atoms of each slab alone, for up to three pairs of endings. The values are those of the pair with the highest work of separation less the cost of its two cuts, which is the potential's less what the bare slabs gain in DFT. Band edges are those of the unstrained bulk crystals in HSE06, plus any spin–orbit shift, lined up by the atoms' potentials in each slab's middle, and followed to the interface along any field there. The spin–orbit shifts of BiOI are HSE06's own, on that build. They're how far the whole zone's edges move, against the mean potential, when the coupling is turned on.", "check_against_measurements": {"summary": "The barriers were compared with published measurements on 249 pairs, whatever face was measured and with a pair's two barriers related by its measured gap, and were 0.45 eV off for electrons and 0.53 for holes (root mean square), with the largest misses on wide gaps. Their differences between two substrates under one metal beat predicting none, though for electrons only narrowly without the gaps of over 5 eV, but those between two metals on one substrate didn't: they were 0.44 eV off against 0.38, though 70% of those measured at 0.2 eV or more had the right sign. The works were compared with those of 62 pairs, mostly from liquid drops on ceramics or glass and then raised by 28% (the median by which the solid metals' calculated surface energies exceed their liquids' measured surface tensions), and were 0.76 J/m² too high on average, most of all on nitrides, SiC and diamond, and their differences were worse than predicting none (1.04 against 0.54 J/m²). The dipole is unchecked. Where two metals' barriers were calculated to differ by 0.65 eV or more, the measured difference was typically a third of that, so a ranking of metals is the calculation's, and may not hold in real contacts. The 25 electron barriers that were calculated at 0.6 eV or less, with 1.5 eV or more for holes, were 0.5 eV too low on average. About a fifth of the library was added after this comparison: most of its magnets, ordered alloys and semimetals, every crystal of over 24 atoms, and those with Pr, Nd or a noble gas. Eleven electron barriers with those metals, seven of them Cr's, were then 0.77 eV off, or 0.43 without Cr on BN, which was 2.2 eV too low. Three more were stopped unfinished.", "properties": {"electron barrier": {"bar": "missed, with an error in a change of substrate of 0.63 eV, against a bar of 0.40 and 1.31 for predicting no change", "least_change_taken_as_resolved": "0.65 eV"}, "hole barrier": {"bar": "missed, with an error in a change of substrate of 0.80 eV, against a bar of 0.40 and 1.71 for predicting no change", "least_change_taken_as_resolved": "0.8 eV"}}, "failed": {"a barrier's change between two metals on one substrate": "an error of 0.44 eV, against a bar of 0.40 and 0.38 for predicting no change", "work of separation": "an error in a change of 1.04 J/m², against a bar of 0.45 and 0.54 for predicting no change"}}, "known_limit": "Against measurements of liquid metals on crystals with a gap, this method's works of separation did worse than predicting no change. They are those of ideal, clean faces, and can be many times the measured ones, above all on diamond, SiC and nitrides.", "warnings": ["Nothing tests how far the two crystals would react in time, or whether this interface could be grown. Other faces, endings or oxygen contents can give very different values."], "caution": "Some of these results are doubtful; see the notes after them.", "substrate": {"formula": "BiOI", "space_group": "P4/nmm", "lattice_lengths_A": [3.995, 3.995, 9.234], "face": "(001)", "cells_in_the_ending": 1, "outer_planes_before_relaxing": "I, Bi at 1.8 Å", "on_the_relaxed_bare_face": "each element's outermost atom lies at a depth of 0.0 Å for I, 1.9 Å for Bi and 3.1 Å for O", "hse06_gap_eV": 1.89, "r2scan_rvv10_gap_without_spin_orbit_coupling_eV": 1.91, "spin_orbit_coupling_included": true, "bare_ionisation_energy_eV": 6.88, "bare_electron_affinity_eV": 4.99}, "film": {"formula": "YMg", "space_group": "Pm-3m", "lattice_lengths_A": [3.802, 3.802, 3.802], "face": "(100)", "cells_in_the_ending": 1, "outer_planes_before_relaxing": "Y, Mg at 1.9 Å", "on_the_relaxed_bare_face": "each element's outermost atom lies at a depth of 0.0 Å for Y and 1.8 Å for Mg", "note": "The lattice lengths are the unstrained crystal's, and the bare levels the strained film's.", "bare_work_function_eV": 3.03}, "fit": "9 cells of YMg(100) on 8 of BiOI(001), with [001] along [110], in 127.7 Å² and 168 atoms; the film is strained by −0.9% and −0.9% in the plane and +1.2% along its normal", "values": {"electron_barrier_eV": 0.23, "hole_barrier_eV": 1.66, "work_of_separation_J_per_m2": 1.44, "shortest_distance_across_A": 3.02, "interface_dipole_eV": -2.19}, "standard_errors": {}, "definitions": {"electron_barrier_eV": "The substrate's conduction edge less the Fermi level.", "hole_barrier_eV": "The Fermi level less the substrate's valence edge.", "work_of_separation_J_per_m2": "The energy to part the interface into two relaxed slabs, with the film still strained.", "shortest_distance_across_A": "The shortest distance between an atom of the substrate and one of the film.", "interface_dipole_eV": "How far joining raises the film's levels against the substrate's, from where a common vacuum level puts them."}, "search": ["the learned potential PET-MAD, with D3's dispersion, relaxed 32 placings of 2 pairs of endings, and has a work of separation of 1.15 J/m² for this one", "BiOI ends, before relaxing and in one cell of its face, in I, Bi at 1.8 Å", "YMg ends, before relaxing and in one cell of its face, in Y, Mg at 1.9 Å"], "other_endings": null, "bonding": "shortest distance across 3.02 Å (Y–I, the film's atom first); contacts within 1.17 times their covalent radii and 0.7 Å of both atoms' shortest: Y–I 18.8 per nm² at 3.02–3.42 Å, Y–Bi 3.1 per nm² at 3.11–3.12 Å, Mg–Bi 0.8 per nm² at 3.26 Å", "structure": {"cell_A": [[7.99, 7.99, 0.0], [-7.99, 7.99, 0.0], [0.0, 0.0, 44.8]], "symbols": "I Bi O O Bi I I Bi O O Bi I I Bi O O Bi I I Bi O O Bi I I Bi O O Bi I I Bi O O Bi I I Bi O O Bi I I Bi O O Bi I I Bi O O Bi I I Bi O O Bi I I Bi O O Bi I I Bi O O Bi I I Bi O O Bi I I Bi O O Bi I I Bi O O Bi I I Bi O O Bi I Mg Y Mg Y Mg Y Mg Y Mg Y Mg Y Mg Y Mg Y Mg Y Mg Y Mg Y Mg Y Mg Y Mg Y Mg Y Mg Y Mg Y Mg Y Mg Y Mg Y Mg Y Mg Y Mg Y Mg Y Mg Y Mg Y Mg Y Mg Y Mg Y Mg Y Mg Y Mg Y Mg Y Mg Y Mg Y Mg Y", "substrate_atoms": 96, "positions_from_the_learned_potential_A": [[-2.0, 4.0, 6.54], [-4.0, 5.99, 8.39], [3.99, 11.98, 9.61], [-2.0, 5.99, 9.61], [-2.0, 3.99, 10.83], [-3.99, 5.99, 12.67], [-2.0, 3.99, 15.77], [-3.99, 5.99, 17.62], [4.0, 11.98, 18.91], [-2.0, 5.97, 18.9], [-1.99, 3.98, 20.03], [-3.95, 6.02, 22.16], [-2.0, 7.99, 6.54], [-4.0, 9.98, 8.39], [-4.0, 7.99, 9.61], [-2.0, 9.99, 9.61], [-2.0, 7.99, 10.83], [-3.99, 9.99, 12.67], [-2.0, 7.99, 15.77], [-3.99, 9.99, 17.62], [-4.02, 7.98, 18.91], [-2.0, 10.0, 18.9], [-2.0, 7.99, 20.01], [-3.94, 9.93, 22.17], [-5.99, 7.99, 6.54], [-0.0, 1.99, 8.39], [-0.0, 15.98, 9.61], [-5.99, 9.99, 9.61], [-5.99, 7.99, 10.83], [-0.0, 2.0, 12.67], [-5.99, 7.99, 15.77], [-0.0, 2.0, 17.62], [0.0, 15.97, 18.9], [1.99, 1.99, 18.91], [-6.01, 7.99, 20.04], [0.02, 2.16, 22.7], [2.0, 4.0, 6.54], [-0.0, 5.99, 8.39], [-0.0, 3.99, 9.61], [2.0, 5.99, 9.61], [2.0, 3.99, 10.83], [-0.0, 5.99, 12.67], [2.0, 3.99, 15.77], [-0.0, 5.99, 17.62], [-0.0, 3.99, 18.91], [2.0, 5.98, 18.9], [1.99, 3.99, 20.03], [-0.0, 6.05, 21.99], [2.0, 7.99, 6.54], [-0.0, 9.98, 8.39], [-0.0, 7.99, 9.61], [2.0, 9.99, 9.61], [2.0, 7.99, 10.83], [-0.0, 9.99, 12.67], [2.0, 7.99, 15.77], [-0.0, 9.99, 17.62], [0.0, 7.98, 18.89], [2.0, 9.99, 18.9], [2.0, 7.99, 20.01], [0.0, 9.95, 21.97], [2.0, 11.99, 6.54], [-0.0, 13.98, 8.39], [-0.0, 11.98, 9.61], [2.0, 13.98, 9.61], [2.0, 11.98, 10.83], [-0.0, 13.98, 12.67], [2.0, 11.98, 15.77], [-0.0, 13.98, 17.62], [-0.0, 11.99, 18.91], [-6.0, 6.0, 18.91], [2.0, 11.99, 20.03], [0.0, 13.91, 22.48], [-2.0, 11.99, 6.54], [3.99, 5.99, 8.39], [-4.0, 11.98, 9.61], [-2.0, 13.98, 9.61], [-2.0, 11.98, 10.83], [3.99, 5.99, 12.67], [-2.0, 11.98, 15.77], [3.99, 5.99, 17.62], [-4.0, 11.98, 18.92], [-1.99, 13.98, 18.91], [-2.0, 11.99, 20.03], [3.96, 6.02, 22.18], [5.99, 7.99, 6.54], [3.99, 9.98, 8.39], [3.99, 7.99, 9.61], [5.99, 9.99, 9.61], [5.99, 7.99, 10.83], [3.99, 9.99, 12.67], [5.99, 7.99, 15.77], [3.99, 9.99, 17.62], [4.01, 7.98, 18.91], [6.0, 9.98, 18.91], [6.0, 7.99, 20.04], [3.96, 9.93, 22.2], [-2.61, 5.22, 38.26], [2.72, 13.2, 36.3], [-2.61, 5.22, 34.36], [2.72, 13.21, 32.46], [-2.61, 5.22, 30.54], [2.72, 13.2, 28.63], [-2.64, 5.25, 26.64], [2.65, 13.24, 24.85], [0.06, 7.88, 38.26], [-2.61, 7.88, 36.3], [0.06, 7.88, 34.36], [-2.61, 7.88, 32.46], [0.05, 7.88, 30.54], [-2.59, 7.88, 28.59], [0.05, 7.86, 26.59], [-2.73, 7.88, 24.66], [2.72, 10.54, 38.26], [0.05, 10.54, 36.3], [2.72, 10.54, 34.36], [0.05, 10.54, 32.46], [2.72, 10.54, 30.54], [0.05, 10.52, 28.65], [2.75, 10.53, 26.67], [0.06, 10.55, 24.95], [0.06, 2.55, 38.26], [5.38, 10.54, 36.3], [0.06, 2.55, 34.36], [5.38, 10.54, 32.46], [0.05, 2.55, 30.54], [5.37, 10.56, 28.64], [0.05, 2.55, 26.85], [5.44, 10.52, 24.88], [2.72, 5.22, 38.26], [0.05, 5.22, 36.3], [2.72, 5.22, 34.36], [0.05, 5.22, 32.46], [2.72, 5.22, 30.54], [0.05, 5.23, 28.65], [2.75, 5.24, 26.65], [0.06, 5.16, 24.92], [5.38, 7.88, 38.26], [2.72, 7.88, 36.3], [5.38, 7.88, 34.36], [2.72, 7.88, 32.46], [5.38, 7.88, 30.54], [2.69, 7.88, 28.59], [5.36, 7.88, 26.69], [2.84, 7.88, 24.69], [-5.27, 7.88, 38.26], [0.05, 15.87, 36.3], [-5.27, 7.88, 34.36], [0.05, 15.87, 32.46], [-5.27, 7.88, 30.54], [0.05, 15.87, 28.66], [-5.25, 7.88, 26.69], [0.05, 15.88, 24.96], [-2.61, 10.54, 38.26], [-5.27, 10.54, 36.3], [-2.61, 10.54, 34.36], [-5.27, 10.54, 32.46], [-2.61, 10.54, 30.54], [-5.26, 10.55, 28.64], [-2.64, 10.53, 26.65], [-5.34, 10.51, 24.89], [0.06, 13.2, 38.26], [-2.61, 13.2, 36.3], [0.06, 13.21, 34.36], [-2.61, 13.21, 32.46], [0.05, 13.21, 30.54], [-2.62, 13.2, 28.63], [0.05, 13.21, 26.8], [-2.54, 13.25, 24.83]], "relaxed_positions_A": [[-2.0, 4.0, 6.54], [-4.0, 5.99, 8.39], [3.99, 11.98, 9.61], [-2.0, 5.99, 9.61], [-2.0, 3.99, 10.83], [-3.99, 5.99, 12.67], [-2.0, 3.99, 15.77], [-3.99, 5.99, 17.62], [3.92, 11.9, 18.9], [-1.96, 6.06, 18.79], [-1.75, 3.35, 20.26], [-3.99, 6.14, 22.14], [-2.0, 7.99, 6.54], [-4.0, 9.98, 8.39], [-4.0, 7.99, 9.61], [-2.0, 9.99, 9.61], [-2.0, 7.99, 10.83], [-3.99, 9.99, 12.67], [-2.0, 7.99, 15.77], [-3.99, 9.99, 17.62], [-3.87, 8.03, 18.71], [-1.96, 10.07, 18.9], [-2.11, 7.91, 19.87], [-4.04, 9.81, 22.16], [-5.99, 7.99, 6.54], [-0.0, 1.99, 8.39], [-0.0, 15.98, 9.61], [-5.99, 9.99, 9.61], [-5.99, 7.99, 10.83], [0.0, 2.0, 12.67], [-5.99, 7.99, 15.77], [0.0, 2.0, 17.62], [-0.05, 16.05, 18.76], [2.02, 2.2, 18.73], [-8.09, 8.64, 20.85], [0.57, 2.68, 23.66], [2.0, 4.0, 6.54], [-0.0, 5.99, 8.39], [-0.0, 3.99, 9.61], [2.0, 5.99, 9.61], [2.0, 3.99, 10.83], [0.0, 5.99, 12.67], [2.0, 3.99, 15.77], [0.0, 5.99, 17.62], [-0.04, 3.99, 19.0], [1.95, 5.9, 18.96], [1.97, 3.86, 20.0], [-0.26, 6.04, 22.16], [2.0, 7.99, 6.54], [-0.0, 9.98, 8.39], [-0.0, 7.99, 9.61], [2.0, 9.99, 9.61], [2.0, 7.99, 10.83], [0.0, 9.99, 12.67], [2.0, 7.99, 15.77], [0.0, 9.99, 17.62], [0.07, 7.98, 18.87], [1.92, 10.0, 18.96], [2.02, 7.97, 19.93], [-0.26, 9.77, 22.19], [2.0, 11.99, 6.54], [-0.0, 13.98, 8.39], [-0.0, 11.98, 9.61], [2.0, 13.98, 9.61], [2.0, 11.98, 10.83], [0.0, 13.98, 12.67], [2.0, 11.98, 15.77], [0.0, 13.98, 17.62], [0.0, 11.96, 18.91], [-6.0, 5.83, 18.77], [2.05, 12.07, 19.93], [0.49, 13.29, 23.36], [-2.0, 11.99, 6.54], [3.99, 5.99, 8.39], [-4.0, 11.98, 9.61], [-2.0, 13.98, 9.61], [-2.0, 11.98, 10.83], [3.99, 5.99, 12.67], [-2.0, 11.98, 15.77], [3.99, 5.99, 17.62], [-3.99, 11.99, 19.0], [-2.01, 13.79, 18.74], [-1.99, 12.06, 19.95], [3.23, 5.36, 23.36], [5.99, 7.99, 6.54], [3.99, 9.98, 8.39], [3.99, 7.99, 9.61], [5.99, 9.99, 9.61], [5.99, 7.99, 10.83], [3.99, 9.99, 12.67], [5.99, 7.99, 15.77], [3.99, 9.99, 17.62], [3.76, 7.96, 18.75], [5.93, 10.06, 18.64], [5.88, 8.02, 23.56], [3.2, 10.63, 23.37], [-2.14, 5.34, 38.38], [3.19, 13.33, 36.41], [-2.14, 5.34, 34.47], [3.19, 13.33, 32.58], [-2.14, 5.34, 30.65], [3.2, 13.34, 28.78], [-2.15, 5.52, 26.76], [3.25, 13.38, 24.98], [0.53, 8.0, 38.38], [-2.14, 8.0, 36.41], [0.53, 8.0, 34.47], [-2.14, 8.0, 32.58], [0.52, 8.0, 30.65], [-2.14, 8.0, 28.8], [0.36, 8.02, 26.79], [-2.15, 7.98, 24.24], [3.19, 10.66, 38.38], [0.52, 10.66, 36.41], [3.19, 10.67, 34.47], [0.52, 10.67, 32.58], [3.19, 10.67, 30.65], [0.52, 10.66, 28.8], [3.14, 10.7, 26.99], [0.46, 10.59, 25.01], [0.53, 2.67, 38.38], [5.85, 10.66, 36.41], [0.53, 2.68, 34.47], [5.85, 10.67, 32.58], [0.52, 2.68, 30.65], [5.85, 10.7, 28.71], [0.57, 2.7, 26.96], [5.83, 10.76, 25.05], [3.19, 5.34, 38.38], [0.52, 5.34, 36.41], [3.19, 5.34, 34.47], [0.52, 5.34, 32.58], [3.19, 5.34, 30.65], [0.51, 5.34, 28.78], [3.16, 5.3, 27.0], [0.47, 5.45, 25.04], [5.85, 8.0, 38.38], [3.19, 8.0, 36.41], [5.85, 8.0, 34.47], [3.19, 8.0, 32.58], [5.85, 8.0, 30.65], [3.16, 8.0, 28.71], [5.87, 8.01, 26.82], [3.13, 8.01, 25.02], [-4.8, 8.0, 38.38], [0.52, 15.99, 36.41], [-4.8, 8.0, 34.47], [0.52, 15.99, 32.58], [-4.8, 8.0, 30.65], [0.56, 15.99, 28.71], [-4.63, 8.0, 26.76], [0.63, 15.94, 25.02], [-2.14, 10.66, 38.38], [-4.8, 10.66, 36.41], [-2.14, 10.67, 34.47], [-4.8, 10.67, 32.58], [-2.14, 10.67, 30.65], [-4.79, 10.65, 28.78], [-2.11, 10.5, 26.79], [-4.66, 10.61, 25.02], [0.53, 13.33, 38.38], [-2.14, 13.33, 36.41], [0.53, 13.33, 34.47], [-2.14, 13.33, 32.58], [0.52, 13.33, 30.65], [-2.14, 13.3, 28.72], [0.56, 13.28, 27.0], [-2.12, 13.26, 25.03]], "largest_force_eV_per_A": 0.049}, "notes_on_the_results": {"warnings": ["The joined cell has rearranged, moving an atom of Bi in BiOI by 3.5 Å, and another search could end elsewhere.", "The crystals have begun to react or mix, and the values include that. These atoms have lost at least half of their shortest bonds to their own crystal, and are bonded to the other: 2 I of BiOI (from Bi to Y) and 1 Bi of BiOI (from O to Y).", "The comparison with measurements had no search of the whole zone, and took every spin–orbit shift from r²SCAN, so it doesn't test how the edges of BiOI are found here."], "why_null": "Values of other_endings that aren't known to be sound are left out."}, "run_times": ["structure search with the learned potential PET-MAD and D3 (168 atoms): 277 s on 16 vCPUs (AMD EPYC).", "r²SCAN+rVV10 potentials and edges of a bulk crystal in our DFT code (6 atoms): 7 s on 16 vCPUs (AMD EPYC).", "HSE06 band edges of a bulk crystal in our DFT code (6 atoms): 9 s on 16 vCPUs (Intel Xeon).", "r²SCAN+rVV10 relaxation of a slab in our DFT code, 5 runs (72 to 168 atoms): 56 to 988 s each on 16 vCPUs (AMD EPYC, Intel Xeon).", "r²SCAN+rVV10 single point of a slab in our DFT code, 2 runs (168 atoms): 267 to 321 s each on 60 vCPUs (Intel Xeon).", "r²SCAN+rVV10 single point of a slab in our DFT code, 3 runs (72 to 96 atoms): 100 to 180 s each on 16 vCPUs (AMD EPYC, Intel Xeon).", "HSE06 band edges of BiOI, at listed points and over the zone, in our DFT code (6 atoms): 17 s on 16 vCPUs (Intel Xeon).", "HSE06 band edges of BiOI over the zone, without and with spin–orbit coupling, each started from r²SCAN, in our DFT code (6 atoms): 41 s on 16 vCPUs (Intel Xeon)."]}